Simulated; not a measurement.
{"material": "I4₁/amd Sn(101) on P6₃22 BaAl₂O₄(0001)", "family": "metals on semiconductors and insulators", "design": {"substrate": "BaAl2O4", "film": "Sn", "fit": 1}, "method": "One abrupt interface between two stoichiometric slabs in vacuum, at 0 K, with the film strained to the substrate. Indices are on the axes of each space group's standard setting. Each crystal was relaxed beforehand in r²SCAN+rVV10 in VASP. The learned potential PET-MAD ranked its faces and endings, and with D3 chose the arrangement, and but for magnetic metals and some other magnets set the film's thinning and inner displacements and each slab's far face, which DFT holds as they are. r²SCAN+rVV10 in our DFT code (PAW, 480 eV, dipole correction) relaxed up to 6 Å on each side of the interface, and the same atoms of each slab alone, for up to three pairs of endings. The values are those of the pair with the highest work of separation less the cost of its two cuts, which is the potential's less what the bare slabs gain in DFT. Band edges are those of the unstrained bulk crystals in HSE06, plus any spin–orbit shift from r²SCAN in VASP, lined up by the atoms' potentials in each slab's middle, and followed to the interface along any field there.", "check_against_measurements": {"summary": "The barriers were compared with published measurements on 249 pairs, whatever face was measured and with a pair's two barriers related by its measured gap, and were 0.45 eV off for electrons and 0.53 for holes (root mean square), with the largest misses on wide gaps. Their differences between two substrates under one metal beat predicting none, though for electrons only narrowly without the gaps of over 5 eV, but those between two metals on one substrate didn't: they were 0.44 eV off against 0.38, though 70% of those measured at 0.2 eV or more had the right sign. The works were compared with those of 62 pairs, mostly from liquid drops on ceramics or glass and then raised by 28% (the median by which the solid metals' calculated surface energies exceed their liquids' measured surface tensions), and were 0.76 J/m² too high on average, most of all on nitrides, SiC and diamond, and their differences were worse than predicting none (1.04 against 0.54 J/m²). The dipole is unchecked. Where two metals' barriers were calculated to differ by 0.65 eV or more, the measured difference was typically a third of that, so a ranking of metals is the calculation's, and may not hold in real contacts. The 25 electron barriers that were calculated at 0.6 eV or less, with 1.5 eV or more for holes, were 0.5 eV too low on average. About a fifth of the library was added after this comparison: most of its magnets, ordered alloys and semimetals, every crystal of over 24 atoms, and those with Pr, Nd or a noble gas. Eleven electron barriers with those metals, seven of them Cr's, were then 0.77 eV off, or 0.43 without Cr on BN, which was 2.2 eV too low. Three more were stopped unfinished.", "properties": {"electron barrier": {"bar": "missed, with an error in a change of substrate of 0.63 eV, against a bar of 0.40 and 1.31 for predicting no change", "least_change_taken_as_resolved": "0.65 eV"}, "hole barrier": {"bar": "missed, with an error in a change of substrate of 0.80 eV, against a bar of 0.40 and 1.71 for predicting no change", "least_change_taken_as_resolved": "0.8 eV"}}, "failed": {"a barrier's change between two metals on one substrate": "an error of 0.44 eV, against a bar of 0.40 and 0.38 for predicting no change", "work of separation": "an error in a change of 1.04 J/m², against a bar of 0.45 and 0.54 for predicting no change"}}, "known_limit": "Against measurements of liquid metals on crystals with a gap, this method's works of separation did worse than predicting no change. They are those of ideal, clean faces, and can be many times the measured ones, above all on diamond, SiC and nitrides.", "warnings": ["Nothing tests how far the two crystals would react in time, or whether this interface could be grown. Other faces, endings or oxygen contents can give very different values."], "caution": "Some of these results are doubtful; see the notes after them.", "substrate": {"formula": "BaAl2O4", "space_group": "P6_322", "lattice_lengths_A": [5.183, 5.183, 8.867], "face": "(0001)", "cells_in_the_ending": 1, "outer_planes_before_relaxing": "BaO, Al at 1.7 Å, O₃ at 2.2 Å, Al at 2.7 Å", "on_the_relaxed_bare_face": "each element's outermost atom lies at a depth of 0.0 Å for O, 0.2 Å for Ba and 1.7 Å for Al", "hse06_gap_eV": 5.63, "r2scan_rvv10_gap_without_spin_orbit_coupling_eV": 4.43, "spin_orbit_coupling_included": true, "bare_ionisation_energy_eV": 6.04, "bare_electron_affinity_eV": 0.4}, "film": {"formula": "Sn", "space_group": "I4_1/amd", "lattice_lengths_A": [5.836, 5.836, 3.185], "face": "(101)", "cells_in_the_ending": 1, "outer_planes_before_relaxing": "Sn, Sn at 0.7 Å, Sn at 2.8 Å", "note": "The lattice lengths are the unstrained crystal's, and the bare levels the strained film's.", "bare_work_function_eV": 4.43}, "fit": "6 cells of Sn(101) on 5 of BaAl₂O₄(0001), with [1-3-1] along [1-100], in 116.3 Å² and 235 atoms; the film is strained by +4.2% and −4.1% in the plane and +0.5% along its normal", "values": {"electron_barrier_eV": 1.07, "hole_barrier_eV": 4.56, "work_of_separation_J_per_m2": 0.74, "shortest_distance_across_A": 2.13, "interface_dipole_eV": 2.96}, "standard_errors": {}, "definitions": {"electron_barrier_eV": "The substrate's conduction edge less the Fermi level.", "hole_barrier_eV": "The Fermi level less the substrate's valence edge.", "work_of_separation_J_per_m2": "The energy to part the interface into two relaxed slabs, with the film still strained.", "shortest_distance_across_A": "The shortest distance between an atom of the substrate and one of the film.", "interface_dipole_eV": "How far joining raises the film's levels against the substrate's, from where a common vacuum level puts them."}, "search": ["the learned potential PET-MAD, with D3's dispersion, relaxed 64 placings of 2 pairs of endings, and has a work of separation of 0.78 J/m² for this one", "BaAl₂O₄ ends, before relaxing and in one cell of its face, in BaO, Al at 1.7 Å, O₃ at 2.2 Å, Al at 2.7 Å", "Sn ends, before relaxing and in one cell of its face, in Sn, Sn at 0.7 Å, Sn at 2.8 Å"], "other_endings": ["in the same DFT with BaAl₂O₄ ending in Al, O₃ at 0.5 Å, Al at 1.0 Å, BaO at 2.7 Å, which ranks 0.10 J/m² behind: electron barrier 1.83 eV, hole barrier 3.80 eV, dipole +1.06 eV and work of separation 0.66 J/m², with a bare ionisation energy of 7.17 eV for BaAl₂O₄ and Sn–O nearest across (its joined cell's furthest atom, of Sn, moved 0.85 Å; less sure, for a slab that may have changed form)"], "bonding": "shortest distance across 2.13 Å (Sn–O, the film's atom first); contacts within 1.17 times their covalent radii and 0.7 Å of both atoms' shortest: Sn–O 3.4 per nm² at 2.13–2.16 Å, Sn–Ba 7.7 per nm² at 3.65–3.98 Å", "structure": {"cell_A": [[0.0, 8.978, 0.0], [-12.959, -4.489, 0.0], [0.0, 0.0, 48.0]], "symbols": "Al O O O Al Ba O Al O O O Al Ba O Al O O O Al Ba O Al O O O Al Ba O Al O O O Al Ba O Al O O O Al Ba O Al O O O Al Ba O Al O O O Al Ba O Al O O O Al Ba O Al O O O Al Ba O Al O O O Al Ba O Al O O O Al Ba O Al O O O Al Ba O Al O O O Al Ba O Al O O O Al Ba O Al O O O Al Ba O Al O O O Al Ba O Al O O O Al Ba O Al O O O Al Ba O Al O O O Al Ba O Al O O O Al Ba O Al O O O Al Ba O Al O O O Al Ba O Al O O O Al Ba O Al O O O Al Ba O Sn Sn Sn Sn Sn Sn Sn Sn Sn Sn Sn Sn Sn Sn Sn Sn Sn Sn Sn Sn Sn Sn Sn Sn Sn Sn Sn Sn Sn Sn Sn Sn Sn Sn Sn Sn Sn Sn Sn Sn Sn Sn Sn Sn Sn Sn Sn Sn Sn Sn Sn Sn Sn Sn Sn Sn Sn Sn Sn Sn", "substrate_atoms": 175, "positions_from_the_learned_potential_A": [[-7.78, 1.5, 6.66], [-12.05, 2.89, 6.89], [-9.45, 1.59, 6.87], [-9.63, 4.49, 6.88], [-10.37, 2.99, 7.31], [-10.37, -0.0, 9.04], [-10.36, 2.99, 9.06], [-10.37, 2.99, 10.8], [-11.14, 4.49, 11.28], [-11.28, 1.58, 11.28], [-8.69, 2.91, 11.28], [-7.78, 1.5, 11.75], [-10.37, -0.0, 13.49], [-7.78, 1.5, 13.49], [-7.78, 1.5, 15.23], [-12.05, 2.91, 15.71], [-9.46, 1.58, 15.71], [-9.6, 4.49, 15.71], [-10.37, 2.99, 16.19], [-10.37, -0.0, 17.93], [-10.37, 2.99, 17.93], [-10.37, 2.99, 19.67], [-11.14, 4.49, 20.14], [-11.28, 1.58, 20.14], [-8.69, 2.91, 20.14], [-7.78, 1.5, 20.62], [-10.35, 0.0, 22.28], [-7.85, 1.5, 22.38], [-7.8, 1.53, 24.12], [-12.02, 2.87, 24.73], [-9.43, 1.6, 24.77], [-9.59, 4.47, 24.5], [-10.34, 3.04, 25.18], [-10.59, -0.11, 26.66], [-10.26, 3.38, 26.91], [-2.6, 1.5, 6.66], [-6.87, 2.89, 6.89], [-4.26, 1.59, 6.87], [-4.44, 4.49, 6.88], [-5.19, 2.99, 7.31], [-5.19, -0.0, 9.04], [-5.18, 2.99, 9.06], [-5.18, 2.99, 10.8], [-5.95, 4.49, 11.28], [-6.09, 1.58, 11.28], [-3.5, 2.91, 11.28], [-2.59, 1.5, 11.75], [-5.18, -0.0, 13.49], [-2.59, 1.5, 13.49], [-2.59, 1.5, 15.23], [-6.86, 2.91, 15.71], [-4.27, 1.58, 15.71], [-4.41, 4.49, 15.71], [-5.18, 2.99, 16.19], [-5.18, -0.0, 17.93], [-5.18, 2.99, 17.93], [-5.18, 2.99, 19.67], [-5.95, 4.49, 20.14], [-6.09, 1.58, 20.14], [-3.5, 2.91, 20.14], [-2.59, 1.5, 20.62], [-5.18, -0.0, 22.29], [-2.6, 1.36, 22.37], [-2.6, 1.46, 24.1], [-6.85, 2.94, 24.55], [-4.27, 1.63, 24.6], [-4.45, 4.53, 24.74], [-5.2, 3.0, 25.15], [-5.18, -0.01, 26.57], [-5.35, 2.86, 26.9], [-5.19, 5.98, 6.66], [-9.46, -1.6, 6.89], [-6.86, 6.08, 6.87], [-7.03, 0.0, 6.88], [-7.78, -1.5, 7.31], [-7.78, 4.49, 9.04], [-7.77, -1.5, 9.06], [-7.78, -1.5, 10.8], [-8.54, -0.0, 11.28], [-8.69, -2.91, 11.28], [-6.09, -1.58, 11.28], [-5.18, 5.99, 11.75], [-7.78, 4.49, 13.49], [-5.18, 5.99, 13.49], [-5.18, 5.99, 15.23], [-9.46, -1.58, 15.71], [-6.86, 6.07, 15.71], [-7.01, -0.0, 15.71], [-7.78, -1.5, 16.19], [-7.78, 4.49, 17.93], [-7.78, -1.5, 17.93], [-7.78, -1.5, 19.67], [-8.54, -0.0, 20.14], [-8.69, -2.91, 20.14], [-6.09, -1.58, 20.14], [-5.18, 5.99, 20.62], [-7.77, 4.5, 22.28], [-5.17, 5.91, 22.37], [-5.18, 5.99, 24.11], [-9.48, -1.62, 24.71], [-6.86, 6.14, 24.59], [-7.03, 0.02, 24.6], [-7.79, -1.46, 25.15], [-7.74, 4.55, 26.57], [-7.7, -1.49, 26.91], [-10.37, -2.99, 6.66], [-1.68, 2.89, 6.89], [-12.04, -2.9, 6.87], [-12.22, 0.0, 6.88], [-0.0, 2.99, 7.31], [-0.0, -0.0, 9.04], [-12.95, -1.5, 9.06], [-12.96, -1.5, 10.8], [-0.77, 4.49, 11.28], [-0.91, 1.58, 11.28], [-11.28, -1.58, 11.28], [-10.37, -2.99, 11.75], [0.0, 0.0, 13.49], [-10.37, -2.99, 13.49], [-10.37, -2.99, 15.23], [-1.68, 2.91, 15.71], [-12.05, -2.91, 15.71], [-12.19, -0.0, 15.71], [-12.96, -1.5, 16.19], [0.0, 0.0, 17.93], [-12.96, -1.5, 17.93], [-12.96, -1.5, 19.67], [-0.77, 4.49, 20.14], [-0.91, 1.58, 20.14], [-11.28, -1.58, 20.14], [-10.37, -2.99, 20.62], [-0.01, 8.96, 22.27], [-10.26, -2.92, 22.34], [-10.34, -3.0, 24.06], [-1.67, 2.91, 24.44], [-12.06, -2.94, 24.41], [-12.17, -0.02, 24.4], [-12.93, -1.5, 24.91], [-12.88, -4.22, 26.65], [-12.87, -1.49, 26.64], [-0.01, 5.98, 6.66], [-4.28, 7.38, 6.89], [-1.67, 6.08, 6.87], [-1.85, 0.0, 6.88], [-2.6, 7.48, 7.31], [-2.6, 4.49, 9.04], [-2.59, 7.48, 9.06], [-2.59, 7.48, 10.8], [-3.36, -0.0, 11.28], [-3.5, 6.07, 11.28], [-0.91, 7.4, 11.28], [-0.0, 5.99, 11.75], [-2.59, 4.49, 13.49], [-0.0, 5.99, 13.49], [-0.0, 5.99, 15.23], [-4.27, 7.4, 15.71], [-1.68, 6.07, 15.71], [-1.82, -0.0, 15.71], [-2.59, 7.48, 16.19], [-2.59, 4.49, 17.93], [-2.59, 7.48, 17.93], [-2.59, 7.48, 19.67], [-3.36, -0.0, 20.14], [-3.5, 6.07, 20.14], [-0.91, 7.4, 20.14], [-0.0, 5.99, 20.62], [-2.6, 4.52, 22.31], [-0.03, 6.1, 22.36], [-12.94, 1.53, 24.1], [-4.24, 7.42, 24.49], [-1.64, 6.07, 24.66], [-1.88, 0.01, 24.8], [-2.62, 7.43, 25.18], [-2.4, 4.34, 26.64], [-2.89, 7.22, 26.91], [-0.49, 7.47, 41.34], [-9.66, 4.33, 40.43], [-12.05, 3.46, 38.65], [-8.32, 4.78, 37.66], [-10.52, 3.9, 35.8], [-0.31, 7.47, 34.86], [-8.99, 4.25, 32.95], [-11.81, 3.45, 32.29], [-7.55, 4.7, 30.17], [-10.27, 3.47, 29.04], [-4.81, -0.01, 41.34], [-1.02, 1.34, 40.43], [-3.41, 0.47, 38.65], [-12.63, -2.71, 37.66], [-1.88, 0.91, 35.8], [-4.63, -0.01, 34.86], [-0.38, 1.49, 33.02], [-3.05, 0.61, 32.0], [-11.84, -2.97, 30.21], [-1.89, 1.36, 29.44], [-2.65, 3.73, 41.34], [-11.82, 0.59, 40.43], [-1.25, 4.21, 38.65], [-10.47, 1.04, 37.66], [-12.68, 0.16, 35.8], [-2.47, 3.73, 34.86], [-11.09, 0.59, 33.0], [-0.95, 4.38, 32.31], [-9.72, 0.67, 30.18], [-12.87, -0.2, 29.56], [-6.97, 5.23, 41.34], [-3.18, 6.57, 40.43], [-5.57, 5.71, 38.65], [-1.84, 7.02, 37.66], [-4.04, 6.15, 35.8], [-6.79, 5.22, 34.86], [-2.65, 6.79, 33.02], [-5.29, 5.63, 32.05], [-0.13, 7.26, 29.79], [-2.99, 7.31, 29.03], [-11.29, -2.25, 41.34], [-7.5, -0.91, 40.43], [-9.89, -1.78, 38.65], [-6.16, -0.46, 37.66], [-8.36, -1.33, 35.8], [-11.11, -2.26, 34.86], [-6.87, -0.95, 33.0], [-9.62, -1.91, 32.08], [-5.42, -0.06, 30.16], [-7.81, -1.45, 29.06], [-9.13, 1.49, 41.34], [-5.34, 2.83, 40.43], [-7.73, 1.97, 38.65], [-4.0, 3.28, 37.66], [-6.2, 2.41, 35.8], [-8.95, 1.48, 34.86], [-4.78, 2.82, 33.05], [-7.49, 1.81, 31.96], [-3.15, 4.37, 30.17], [-5.42, 2.8, 29.06]], "relaxed_positions_A": [[-7.78, 1.5, 6.66], [-12.05, 2.89, 6.89], [-9.45, 1.59, 6.87], [-9.63, 4.49, 6.88], [-10.37, 2.99, 7.31], [-10.37, -0.0, 9.04], [-10.36, 2.99, 9.06], [-10.37, 2.99, 10.8], [-11.14, 4.49, 11.28], [-11.28, 1.58, 11.28], [-8.69, 2.91, 11.28], [-7.78, 1.5, 11.75], [-10.37, 0.0, 13.49], [-7.78, 1.5, 13.49], [-7.78, 1.5, 15.23], [-12.05, 2.91, 15.71], [-9.46, 1.58, 15.71], [-9.6, 4.49, 15.71], [-10.37, 2.99, 16.19], [-10.37, 0.0, 17.93], [-10.37, 2.99, 17.93], [-10.37, 2.99, 19.67], [-11.14, 4.49, 20.14], [-11.28, 1.58, 20.14], [-8.69, 2.91, 20.14], [-7.78, 1.5, 20.62], [-10.35, 0.0, 22.34], [-7.87, 1.48, 22.37], [-7.81, 1.53, 24.11], [-12.04, 2.89, 24.7], [-9.45, 1.6, 24.73], [-9.58, 4.46, 24.43], [-10.35, 3.05, 25.14], [-10.59, -0.07, 26.75], [-10.24, 3.41, 26.86], [-2.6, 1.5, 6.66], [-6.87, 2.89, 6.89], [-4.26, 1.59, 6.87], [-4.44, 4.49, 6.88], [-5.19, 2.99, 7.31], [-5.19, -0.0, 9.04], [-5.18, 2.99, 9.06], [-5.18, 2.99, 10.8], [-5.95, 4.49, 11.28], [-6.09, 1.58, 11.28], [-3.5, 2.91, 11.28], [-2.59, 1.5, 11.75], [-5.18, 0.0, 13.49], [-2.59, 1.5, 13.49], [-2.59, 1.5, 15.23], [-6.86, 2.91, 15.71], [-4.27, 1.58, 15.71], [-4.41, 4.49, 15.71], [-5.18, 2.99, 16.19], [-5.18, 0.0, 17.93], [-5.18, 2.99, 17.93], [-5.18, 2.99, 19.67], [-5.95, 4.49, 20.14], [-6.09, 1.58, 20.14], [-3.5, 2.91, 20.14], [-2.59, 1.5, 20.62], [-5.18, 0.01, 22.36], [-2.59, 1.39, 22.37], [-2.59, 1.47, 24.12], [-6.86, 2.95, 24.48], [-4.27, 1.63, 24.59], [-4.45, 4.52, 24.72], [-5.23, 3.0, 25.12], [-5.18, -0.03, 26.62], [-5.47, 2.86, 26.86], [-5.19, 5.98, 6.66], [-9.46, -1.6, 6.89], [-6.86, 6.08, 6.87], [-7.03, 0.0, 6.88], [-7.78, -1.5, 7.31], [-7.78, 4.49, 9.04], [-7.77, -1.5, 9.06], [-7.78, -1.5, 10.8], [-8.54, 0.0, 11.28], [-8.69, -2.91, 11.28], [-6.09, -1.58, 11.28], [-5.18, 5.99, 11.75], [-7.78, 4.49, 13.49], [-5.18, 5.99, 13.49], [-5.18, 5.99, 15.23], [-9.46, -1.58, 15.71], [-6.86, 6.07, 15.71], [-7.01, 0.0, 15.71], [-7.78, -1.5, 16.19], [-7.78, 4.49, 17.93], [-7.78, -1.5, 17.93], [-7.78, -1.5, 19.67], [-8.54, 0.0, 20.14], [-8.69, -2.91, 20.14], [-6.09, -1.58, 20.14], [-5.18, 5.99, 20.62], [-7.77, 4.51, 22.32], [-5.16, 5.91, 22.37], [-5.19, 6.0, 24.11], [-9.49, -1.61, 24.73], [-6.88, 6.14, 24.54], [-7.03, 0.03, 24.57], [-7.79, -1.45, 25.13], [-7.74, 4.54, 26.58], [-7.62, -1.48, 26.88], [-10.37, -2.99, 6.66], [-1.68, 2.89, 6.89], [-12.04, -2.9, 6.87], [-12.22, 0.0, 6.88], [-0.0, 2.99, 7.31], [-0.0, -0.0, 9.04], [-12.95, -1.5, 9.06], [-12.96, -1.5, 10.8], [-0.77, 4.49, 11.28], [-0.91, 1.58, 11.28], [-11.28, -1.58, 11.28], [-10.37, -2.99, 11.75], [0.0, 0.0, 13.49], [-10.37, -2.99, 13.49], [-10.37, -2.99, 15.23], [-1.68, 2.91, 15.71], [-12.05, -2.91, 15.71], [-12.19, 0.0, 15.71], [-12.96, -1.5, 16.19], [0.0, 0.0, 17.93], [-12.96, -1.5, 17.93], [-12.96, -1.5, 19.67], [-0.77, 4.49, 20.14], [-0.91, 1.58, 20.14], [-11.28, -1.58, 20.14], [-10.37, -2.99, 20.62], [-0.02, 8.96, 22.35], [-10.27, -2.88, 22.34], [-10.35, -2.99, 24.07], [-1.66, 2.91, 24.49], [-12.06, -2.94, 24.42], [-12.17, -0.01, 24.43], [-12.92, -1.5, 24.96], [-12.88, -4.22, 26.74], [-12.79, -1.5, 26.68], [-0.01, 5.98, 6.66], [-4.28, 7.38, 6.89], [-1.67, 6.08, 6.87], [-1.85, 0.0, 6.88], [-2.6, 7.48, 7.31], [-2.6, 4.49, 9.04], [-2.59, 7.48, 9.06], [-2.59, 7.48, 10.8], [-3.36, 0.0, 11.28], [-3.5, 6.07, 11.28], [-0.91, 7.4, 11.28], [0.0, 5.99, 11.75], [-2.59, 4.49, 13.49], [0.0, 5.99, 13.49], [0.0, 5.99, 15.23], [-4.27, 7.4, 15.71], [-1.68, 6.07, 15.71], [-1.82, 0.0, 15.71], [-2.59, 7.48, 16.19], [-2.59, 4.49, 17.93], [-2.59, 7.48, 17.93], [-2.59, 7.48, 19.67], [-3.36, 0.0, 20.14], [-3.5, 6.07, 20.14], [-0.91, 7.4, 20.14], [0.0, 5.99, 20.62], [-2.6, 4.51, 22.37], [-0.01, 6.09, 22.36], [-12.94, 1.53, 24.1], [-4.24, 7.43, 24.49], [-1.66, 6.07, 24.59], [-1.86, 0.01, 24.76], [-2.61, 7.44, 25.15], [-2.45, 4.41, 26.66], [-2.84, 7.19, 26.88], [-0.48, 7.44, 41.38], [-9.64, 4.29, 40.48], [-12.03, 3.42, 38.7], [-8.3, 4.74, 37.71], [-10.51, 3.86, 35.85], [-0.29, 7.43, 34.91], [-9.12, 4.19, 33.01], [-11.93, 3.33, 32.16], [-7.53, 4.64, 30.23], [-10.2, 3.34, 28.99], [-4.8, -0.05, 41.38], [-1.0, 1.3, 40.48], [-3.39, 0.43, 38.7], [-12.62, -2.74, 37.71], [-1.87, 0.87, 35.85], [-4.61, -0.05, 34.91], [-0.41, 1.39, 33.03], [-3.0, 0.67, 31.85], [-11.54, -3.13, 30.3], [-2.5, 1.55, 29.1], [-2.64, 3.7, 41.38], [-11.8, 0.55, 40.48], [-1.23, 4.17, 38.7], [-10.46, 1.0, 37.71], [-12.67, 0.12, 35.85], [-2.45, 3.69, 34.91], [-11.15, 0.55, 33.04], [-0.98, 4.34, 32.34], [-9.53, 0.63, 30.31], [-13.23, -0.84, 29.54], [-6.96, 5.19, 41.38], [-3.16, 6.54, 40.48], [-5.55, 5.67, 38.7], [-1.82, 6.98, 37.71], [-4.03, 6.11, 35.85], [-6.77, 5.18, 34.91], [-2.74, 6.84, 32.98], [-5.38, 5.6, 32.15], [0.1, 6.65, 29.59], [-2.77, 7.48, 29.0], [-11.28, -2.29, 41.38], [-7.48, -0.94, 40.48], [-9.87, -1.81, 38.7], [-6.14, -0.5, 37.71], [-8.35, -1.37, 35.85], [-11.09, -2.3, 34.91], [-6.9, -0.92, 33.03], [-9.62, -1.93, 32.15], [-5.55, -0.1, 30.25], [-7.82, -1.56, 29.03], [-9.12, 1.45, 41.38], [-5.32, 2.8, 40.48], [-7.71, 1.93, 38.7], [-3.98, 3.24, 37.71], [-6.19, 2.37, 35.85], [-8.93, 1.44, 34.91], [-4.74, 2.77, 33.06], [-7.46, 1.87, 32.08], [-3.23, 4.65, 30.27], [-5.33, 2.75, 29.0]], "largest_force_eV_per_A": 0.06}, "notes_on_the_results": {"warnings": ["The joined cell has rearranged, moving an atom of Sn in Sn by 1.7 Å, and another search could end elsewhere.", "In the joined cell, through much of the slab of Sn, some distances between neighbours have changed by about 0.3 Å beyond any strain, so it may no longer have the structure that is named."]}, "run_times": ["structure search with the learned potential PET-MAD and D3 (235 atoms): 714 s on 16 vCPUs (AMD EPYC).", "r²SCAN+rVV10 potentials and edges of a bulk crystal in our DFT code (14 atoms): 6 s on 16 vCPUs (AMD EPYC).", "HSE06 band edges of a bulk crystal in our DFT code (14 atoms): 11 s on 16 vCPUs (AMD EPYC).", "r²SCAN+rVV10 relaxation of a slab in our DFT code, 5 runs (60 to 235 atoms): 103 to 1,790 s each on 16 vCPUs (Intel Xeon).", "r²SCAN+rVV10 single point of a slab in our DFT code, 2 runs (235 atoms): 318 to 785 s each on 60 vCPUs (AMD EPYC).", "r²SCAN+rVV10 single point of a slab in our DFT code, 3 runs (60 to 175 atoms): 183 to 658 s each on 16 vCPUs (Intel Xeon)."]}